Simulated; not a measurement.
{"material": "P6₃/mmc Tc(10-10) on P-1 HfZrO₄(110) [baddeleyite (110)]", "family": "metals on semiconductors and insulators", "design": {"substrate": "HfZrO4", "film": "Tc", "fit": 1}, "method": "One abrupt interface between two stoichiometric slabs in vacuum, at 0 K, with the film strained to the substrate. Indices are on the axes of each space group's standard setting. Each crystal was relaxed beforehand in r²SCAN+rVV10 in VASP. The learned potential PET-MAD ranked its faces and endings, and with D3 chose the arrangement, and but for magnetic metals and some other magnets set the film's thinning and inner displacements and each slab's far face, which DFT holds as they are. r²SCAN+rVV10 in our DFT code (PAW, 480 eV, dipole correction) relaxed up to 6 Å on each side of the interface, and the same atoms of each slab alone, for up to three pairs of endings. The values are those of the pair with the highest work of separation less the cost of its two cuts, which is the potential's less what the bare slabs gain in DFT. Band edges are those of the unstrained bulk crystals in HSE06, plus any spin–orbit shift from r²SCAN in VASP, lined up by the atoms' potentials in each slab's middle, and followed to the interface along any field there.", "check_against_measurements": {"summary": "The barriers were compared with published measurements on 249 pairs, whatever face was measured and with a pair's two barriers related by its measured gap, and were 0.45 eV off for electrons and 0.53 for holes (root mean square), with the largest misses on wide gaps. Their differences between two substrates under one metal beat predicting none, though for electrons only narrowly without the gaps of over 5 eV, but those between two metals on one substrate didn't: they were 0.44 eV off against 0.38, though 70% of those measured at 0.2 eV or more had the right sign. The works were compared with those of 62 pairs, mostly from liquid drops on ceramics or glass and then raised by 28% (the median by which the solid metals' calculated surface energies exceed their liquids' measured surface tensions), and were 0.76 J/m² too high on average, most of all on nitrides, SiC and diamond, and their differences were worse than predicting none (1.04 against 0.54 J/m²). The dipole is unchecked. Where two metals' barriers were calculated to differ by 0.65 eV or more, the measured difference was typically a third of that, so a ranking of metals is the calculation's, and may not hold in real contacts. The 25 electron barriers that were calculated at 0.6 eV or less, with 1.5 eV or more for holes, were 0.5 eV too low on average. About a fifth of the library was added after this comparison: most of its magnets, ordered alloys and semimetals, every crystal of over 24 atoms, and those with Pr, Nd or a noble gas. Eleven electron barriers with those metals, seven of them Cr's, were then 0.77 eV off, or 0.43 without Cr on BN, which was 2.2 eV too low. Three more were stopped unfinished.", "properties": {"electron barrier": {"bar": "missed, with an error in a change of substrate of 0.63 eV, against a bar of 0.40 and 1.31 for predicting no change", "least_change_taken_as_resolved": "0.65 eV"}, "hole barrier": {"bar": "missed, with an error in a change of substrate of 0.80 eV, against a bar of 0.40 and 1.71 for predicting no change", "least_change_taken_as_resolved": "0.8 eV"}}, "failed": {"a barrier's change between two metals on one substrate": "an error of 0.44 eV, against a bar of 0.40 and 0.38 for predicting no change", "work of separation": "an error in a change of 1.04 J/m², against a bar of 0.45 and 0.54 for predicting no change"}}, "known_limit": "Against measurements of liquid metals on crystals with a gap, this method's works of separation did worse than predicting no change. They are those of ideal, clean faces, and can be many times the measured ones, above all on diamond, SiC and nitrides.", "warnings": ["HfZrO₄ is a small ordered cell, which stands for a crystal whose mixed atoms are usually disordered. Its gap and band edges may differ from a random one's by a few tenths of an eV.", "Nothing tests how far the two crystals would react in time, or whether this interface could be grown. Other faces, endings or oxygen contents can give very different values."], "substrate": {"formula": "HfZrO4", "space_group": "P-1", "lattice_lengths_A": [5.118, 5.194, 5.295], "face": "(110)", "cells_in_the_ending": 1, "outer_planes_before_relaxing": "ZrO₃, Hf at 0.5 Å, O at 0.8 Å, O at 1.5 Å", "on_the_relaxed_bare_face": "each element's outermost atom lies at a depth of 0.0 Å for O, 0.4 Å for Zr and 0.5 Å for Hf", "hse06_gap_eV": 5.37, "r2scan_rvv10_gap_without_spin_orbit_coupling_eV": 4.29, "spin_orbit_coupling_included": true, "bare_ionisation_energy_eV": 6.95, "bare_electron_affinity_eV": 1.58}, "film": {"formula": "Tc", "space_group": "P6_3/mmc", "lattice_lengths_A": [2.733, 2.733, 4.377], "face": "(10-10)", "cells_in_the_ending": 1, "outer_planes_before_relaxing": "Tc, Tc at 0.8 Å, Tc at 2.4 Å", "note": "The lattice lengths are the unstrained crystal's, and the bare levels the strained film's.", "bare_work_function_eV": 4.57}, "fit": "3 cells of Tc(10-10) on 1 of HfZrO₄(110), with [1-213] along [001], in 38.3 Å² and 90 atoms; the film is strained by +4.1% and +2.6% in the plane and −2.8% along its normal", "values": {"electron_barrier_eV": 1.75, "hole_barrier_eV": 3.62, "work_of_separation_J_per_m2": 1.94, "shortest_distance_across_A": 2.05, "interface_dipole_eV": 1.24}, "standard_errors": {}, "definitions": {"electron_barrier_eV": "The substrate's conduction edge less the Fermi level.", "hole_barrier_eV": "The Fermi level less the substrate's valence edge.", "work_of_separation_J_per_m2": "The energy to part the interface into two relaxed slabs, with the film still strained.", "shortest_distance_across_A": "The shortest distance between an atom of the substrate and one of the film.", "interface_dipole_eV": "How far joining raises the film's levels against the substrate's, from where a common vacuum level puts them."}, "search": ["the learned potential PET-MAD, with D3's dispersion, relaxed 32 placings, and has a work of separation of 2.15 J/m² for this one", "HfZrO₄ ends, before relaxing and in one cell of its face, in ZrO₃, Hf at 0.5 Å, O at 0.8 Å, O at 1.5 Å", "Tc ends, before relaxing and in one cell of its face, in Tc, Tc at 0.8 Å, Tc at 2.4 Å", "HfZrO₄'s indices are on its ordered cell's axes, and its (110) is the (110) face of its parent baddeleyite"], "other_endings": [], "bonding": "shortest distance across 2.05 Å (Tc–O, the film's atom first); contacts within 1.17 times their covalent radii and 0.7 Å of both atoms' shortest: Tc–O 7.8 per nm² at 2.05–2.41 Å, Tc–Zr 5.2 per nm² at 2.74–3.22 Å, Tc–Hf 2.6 per nm² at 2.95 Å", "structure": {"cell_A": [[5.295, 0.0, 0.0], [0.821, 7.237, 0.0], [0.0, 0.0, 43.2]], "symbols": "O O O Zr Hf O O Hf Zr O O O O O O Zr Hf O O Hf Zr O O O O O O Zr Hf O O Hf Zr O O O O O O Zr Hf O O Hf Zr O O O O O O Zr Hf O O Hf Zr O O O Tc Tc Tc Tc Tc Tc Tc Tc Tc Tc Tc Tc Tc Tc Tc Tc Tc Tc Tc Tc Tc Tc Tc Tc Tc Tc Tc Tc Tc Tc", "substrate_atoms": 60, "positions_from_the_learned_potential_A": [[2.57, 4.17, 7.57], [5.08, 4.26, 7.62], [2.28, 7.14, 7.7], [3.9, 2.58, 7.94], [3.81, 5.89, 8.08], [4.04, 0.48, 7.9], [0.28, 2.27, 9.06], [1.25, 4.07, 9.2], [0.43, 0.23, 9.34], [2.9, 2.7, 9.59], [5.28, 5.78, 9.66], [2.65, 5.69, 9.77], [1.61, 0.66, 11.13], [4.25, 0.75, 11.2], [1.25, 3.63, 11.28], [3.89, 6.22, 11.44], [2.96, 2.38, 11.63], [3.89, 4.19, 11.87], [5.63, 5.94, 12.6], [0.4, 0.52, 12.91], [5.63, 3.95, 13.09], [2.97, 6.56, 13.21], [4.4, 2.16, 13.31], [1.75, 2.22, 13.36], [1.61, 4.41, 14.76], [4.26, 4.47, 14.81], [0.39, 0.07, 14.91], [3.03, 2.68, 15.03], [2.96, 6.11, 15.21], [3.02, 0.68, 15.53], [4.8, 2.43, 16.22], [5.68, 4.24, 16.53], [4.79, 0.43, 16.72], [2.14, 3.04, 16.84], [4.38, 5.88, 16.93], [1.74, 5.94, 16.98], [0.78, 0.89, 18.39], [3.43, 0.95, 18.44], [5.67, 3.79, 18.53], [3.02, 6.4, 18.65], [2.13, 2.59, 18.84], [3.01, 4.4, 19.15], [4.79, 6.14, 19.83], [4.84, 0.74, 20.11], [4.77, 4.15, 20.32], [2.12, 6.75, 20.47], [3.54, 2.37, 20.61], [0.91, 2.43, 20.63], [0.75, 4.57, 22.01], [3.43, 4.65, 22.12], [4.77, 0.24, 22.07], [2.18, 2.93, 22.3], [2.03, 6.28, 22.46], [2.04, 0.91, 22.82], [4.05, 2.54, 23.64], [4.89, 4.41, 23.87], [3.78, 0.49, 23.82], [1.53, 3.58, 24.18], [3.42, 5.95, 24.33], [0.74, 6.23, 24.12], [5.1, 4.49, 35.63], [3.94, 2.08, 35.08], [0.56, 3.29, 33.51], [4.68, 0.87, 32.79], [5.1, 4.49, 31.17], [3.9, 2.05, 30.46], [0.58, 3.26, 28.87], [4.6, 0.87, 28.11], [5.12, 4.5, 26.74], [4.05, 2.21, 25.96], [3.61, 6.91, 35.63], [2.45, 4.49, 35.08], [4.36, 5.71, 33.51], [3.19, 3.28, 32.79], [3.61, 6.9, 31.17], [2.44, 4.48, 30.48], [4.38, 5.78, 28.88], [3.17, 3.31, 28.14], [3.67, 6.84, 26.54], [2.48, 4.5, 25.86], [1.3, 2.08, 35.63], [0.96, 6.9, 35.08], [2.05, 0.88, 33.51], [1.7, 5.69, 32.79], [1.3, 2.07, 31.17], [0.99, 6.93, 30.46], [2.03, 0.89, 28.78], [1.73, 5.66, 28.16], [1.39, 2.12, 26.58], [1.09, 6.94, 26.06]], "relaxed_positions_A": [[2.57, 4.17, 7.57], [5.08, 4.26, 7.62], [2.28, 7.14, 7.7], [3.9, 2.58, 7.94], [3.81, 5.89, 8.08], [4.04, 0.48, 7.9], [0.28, 2.27, 9.06], [1.25, 4.07, 9.2], [0.43, 0.23, 9.34], [2.9, 2.7, 9.59], [5.28, 5.78, 9.66], [2.65, 5.69, 9.77], [1.61, 0.66, 11.13], [4.25, 0.75, 11.2], [1.25, 3.63, 11.28], [3.89, 6.22, 11.44], [2.96, 2.38, 11.63], [3.89, 4.19, 11.87], [5.63, 5.94, 12.6], [0.4, 0.52, 12.91], [5.63, 3.95, 13.09], [2.97, 6.56, 13.21], [4.4, 2.16, 13.31], [1.75, 2.22, 13.36], [1.61, 4.41, 14.76], [4.26, 4.47, 14.81], [0.39, 0.07, 14.91], [3.03, 2.68, 15.03], [2.96, 6.11, 15.21], [3.02, 0.68, 15.53], [4.8, 2.43, 16.22], [5.68, 4.24, 16.53], [4.79, 0.43, 16.72], [2.14, 3.04, 16.84], [4.38, 5.88, 16.93], [1.74, 5.94, 16.98], [0.78, 0.89, 18.39], [3.43, 0.95, 18.44], [5.67, 3.79, 18.53], [3.02, 6.4, 18.65], [2.13, 2.59, 18.84], [3.01, 4.4, 19.15], [4.8, 6.14, 19.82], [4.85, 0.73, 20.14], [4.77, 4.15, 20.35], [2.15, 6.76, 20.47], [3.54, 2.36, 20.59], [0.9, 2.45, 20.62], [0.73, 4.61, 22.02], [3.41, 4.62, 22.06], [4.82, 0.27, 22.09], [2.17, 2.93, 22.3], [2.07, 6.29, 22.47], [2.07, 0.93, 22.79], [4.01, 2.59, 23.72], [4.87, 4.43, 23.89], [3.8, 0.5, 23.84], [1.51, 3.6, 24.14], [3.48, 6.01, 24.14], [0.79, 6.26, 24.17], [5.02, 4.37, 35.75], [3.87, 1.96, 35.2], [0.49, 3.17, 33.63], [4.61, 0.75, 32.92], [5.03, 4.37, 31.29], [3.88, 1.95, 30.61], [0.39, 3.11, 29.0], [4.5, 0.74, 28.27], [5.0, 4.35, 26.83], [3.9, 2.09, 26.07], [3.53, 6.79, 35.75], [2.38, 4.37, 35.2], [4.29, 5.59, 33.63], [3.11, 3.16, 32.92], [3.54, 6.78, 31.29], [2.43, 4.38, 30.61], [4.17, 5.56, 29.02], [3.01, 3.14, 28.28], [3.53, 6.69, 26.69], [2.2, 4.27, 25.99], [1.22, 1.96, 35.75], [0.89, 6.78, 35.2], [1.98, 0.76, 33.63], [1.62, 5.57, 32.92], [1.22, 1.95, 31.29], [0.93, 6.82, 30.61], [1.9, 0.72, 28.94], [1.56, 5.53, 28.34], [1.27, 1.91, 26.74], [1.01, 6.76, 26.15]], "largest_force_eV_per_A": 0.072}, "run_times": ["structure search with the learned potential PET-MAD and D3 (90 atoms): 173 s on 16 vCPUs (AMD EPYC).", "r²SCAN+rVV10 potentials and edges of a bulk crystal in our DFT code (12 atoms): 6 s on 16 vCPUs (AMD EPYC).", "HSE06 band edges of a bulk crystal in our DFT code (12 atoms): 9 s on 16 vCPUs (AMD EPYC).", "r²SCAN+rVV10 relaxation of a slab in our DFT code, 3 runs (30 to 90 atoms): 38 to 375 s each on 16 vCPUs (AMD EPYC, Intel Xeon).", "r²SCAN+rVV10 single point of a slab in our DFT code, 3 runs (30 to 90 atoms): 55 to 258 s each on 16 vCPUs (AMD EPYC, Intel Xeon)."]}